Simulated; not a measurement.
{"subject": "Segregation of Re to the Σ5 (310)[001] symmetric tilt boundary of Mo (bcc)", "series": ["Guests at the Σ5 (310)[001] symmetric tilt boundary of Mo (bcc), in which the guest changes", "Re at the grain boundaries of Mo (bcc), in which the boundary changes", "Re at the Σ5 (310)[001] symmetric tilt boundary of bcc metals, in which the host changes"], "method": "Plane-wave PAW r²SCAN, at a cutoff of 450 eV, with no spin–orbit coupling, zero-point energy or entropy. The periodic cell has 130 sites and one guest for every 0.78 nm² of the boundary, 9.3 Å from its images. Its size is fixed, and its second boundary, whose atoms are held, is 13.2 Å away. The learned potential PET-MAD proposed forms at the boundary from 19 starts. r²SCAN relaxed 4 of those forms, mostly the likeliest to be lowest. The perfect crystal, in a cell of 128 sites, was searched likewise. The starts had the guest both on sites and in holes, and an atom that it replaces goes to the perfect crystal. A guest beside a vacancy wasn't tried, and a large one may lie lower there. Relaxations ran to 0.015 eV/Å, looser than the program's default, on 5 k-points with a Gaussian smearing of 0.25 eV. Each energy is a single point on 26 k-points, at a smearing of 0.15 eV, with a search for lower electronic states, extrapolated to no smearing. In those the program solves a few k-points and interpolates to the rest, which isn't its default, and the search's trials take a coarser mesh. The other cells' meshes are about as dense. The other methods are such single points on r²SCAN's lowest structures, scaled to their own volume of Mo: PBEsol (330 eV, lengths × 0.9932) and RPBE (330 eV, lengths × 1.008). Neighbours are an element's atoms up to 1.25 times as far as its nearest. A segregation energy is a form's energy less that of the guest's lowest form in the perfect crystal, so a negative one means that the boundary binds it. Whether the guest would dissolve or precipitate isn't tested.", "known_errors": "In our tests on 14 cases in metals, twice the area moved the lowest segregation energy by 0.04 eV on average (6% of the mean size, and at most 0.20 eV), and the change in the work of separation by 0.05 eV on average (5% of the mean size, and at most 0.39 eV). Harder searches on other potentials found a form over 0.05 eV lower, in the bulk or at the boundary, in none of 40 random cases, and on the faces in 1 of 40.", "lab_check": "This sort missed its lab check, of segregation energies in metals. Differences between guests' enthalpies in one metal were off by 0.43 eV, or 139% of their measured size. The median of three of our higher-energy boundaries stood for a polycrystal. Ours is the lowest site's energy at 0 K, while a measurement is made hot, and averages over many sites.", "clean_boundary": {"method": "r²SCAN", "crystal": "bcc", "sigma": 5, "disorientation_deg": 36.87, "energy_J_m2": 1.835, "excess_volume_A": 0.24, "work_of_separation_J_m2": 4.91, "roomiest_hole_radius_A": 2.19, "roomiest_hole_radius_in_the_bulk_A": 1.76, "repeat_in_coincidence_cells": 1, "found_by": "A search of 1,734 trials on interatomic potentials, ranked by the learned PET-MAD, varied the grains' slide, the boundary's number of atoms and its repeat, at the crystal's composition. r²SCAN relaxed the lowest candidates, and this is the lowest of those that ended soundly, or the simplest that ties with it."}, "in_the_perfect_crystal": [{"form": "in place of Mo", "r²SCAN": {"site_without_the_guest": {"neighbours": "14 Mo at a mean 2.91 Å", "Voronoi_volume_A3": 15.6}, "guest_to_neighbours_A": {"Mo": [2.72, 2.72, 2.72, 2.73, 2.73, 2.73, 2.73, 2.73, 3.14, 3.14, 3.14, 3.14, 3.14, 3.14]}, "guest_Voronoi_volume_A3": 15.6, "largest_move_of_the_host_A": 0.01, "guest_Bader_charge_e": -0.83}}], "at_the_boundary": [{"form": "in place of Mo, 1.2 Å from the plane", "such_places_per_nm2": 12.74, "r²SCAN": {"site_without_the_guest": {"neighbours": "11 Mo at a mean 2.87 Å", "Voronoi_volume_A3": 16.4}, "guest_to_neighbours_A": {"Mo": [2.53, 2.62, 2.63, 2.63, 2.67, 2.74, 3.06, 3.08, 3.1, 3.11, 3.16]}, "guest_Voronoi_volume_A3": 16.2, "largest_move_of_the_host_A": 0.04, "guest_Bader_charge_e": -0.74, "segregation_energy_eV": -0.16}}, {"form": "in place of Mo, 2.1 Å from the plane", "such_places_per_nm2": 12.74, "r²SCAN": {"site_without_the_guest": {"neighbours": "13 Mo at a mean 2.90 Å", "Voronoi_volume_A3": 16.0}, "guest_to_neighbours_A": {"Mo": [2.63, 2.64, 2.68, 2.72, 2.72, 2.72, 2.78, 2.98, 3.1, 3.11, 3.14, 3.14, 3.16]}, "guest_Voronoi_volume_A3": 15.8, "largest_move_of_the_host_A": 0.05, "guest_Bader_charge_e": -0.83, "segregation_energy_eV": -0.13}}, {"form": "in place of Mo, 3.1 Å from the plane (the tightest site)", "such_places_per_nm2": 12.74, "r²SCAN": {"site_without_the_guest": {"neighbours": "13 Mo at a mean 2.88 Å", "Voronoi_volume_A3": 15.6}, "guest_to_neighbours_A": {"Mo": [2.63, 2.69, 2.71, 2.72, 2.73, 2.73, 2.73, 2.75, 3.13, 3.13, 3.14, 3.15, 3.16]}, "guest_Voronoi_volume_A3": 15.5, "largest_move_of_the_host_A": 0.02, "guest_Bader_charge_e": -0.8, "segregation_energy_eV": -0.03}}, {"form": "in place of Mo, on the plane (the roomiest site)", "such_places_per_nm2": 6.37, "r²SCAN": {"site_without_the_guest": {"neighbours": "12 Mo at a mean 2.95 Å", "Voronoi_volume_A3": 17.3}, "guest_to_neighbours_A": {"Mo": [2.62, 2.62, 2.63, 2.64, 2.96, 2.97, 3.1, 3.11, 3.13, 3.13, 3.18, 3.18]}, "guest_Voronoi_volume_A3": 17.2, "largest_move_of_the_host_A": 0.03, "guest_Bader_charge_e": -0.72, "segregation_energy_eV": 0.0}}], "lowest_form": {"segregation_energy_eV": {"r²SCAN": -0.16, "PBEsol": -0.17, "RPBE": -0.17}, "agreement": "The methods agree on the sign. In r²SCAN, PBEsol and RPBE the boundary binds the guest. They span 0.01 eV, or 6% of the largest."}, "cohesion": {"method": "The cell is parted at the weakest cut that was found for the clean boundary (others may be as weak) by 13 Å of vacuum, with a dipole correction, and relaxed. The change in the work of separation is the guest's energy on the faces less that in its lowest form at the boundary (Rice and Wang's measure), so a positive one strengthens it and a negative one embrittles it. This is ideal brittle parting, with no plasticity, and it matters only as far as the guest gathers there. r²SCAN relaxed 4 of the potential's forms on the faces.", "lab_check": "This sort passed its lab check, of the sign of a guest's effect on cohesion in metals. Most of those measurements are loose, and the size of the change is unchecked.", "with_the_guest_in_its_lowest_form_on_or_just_under_either_face": {"form": "in place of Mo, 2.8 Å beneath the outermost plane of a face", "r²SCAN": {"site_without_the_guest": {"neighbours": "14 Mo at a mean 2.89 Å", "Voronoi_volume_A3": 15.5}, "guest_to_neighbours_A": {"Mo": [2.71, 2.71, 2.71, 2.72, 2.72, 2.72, 2.76, 2.76, 2.91, 3.11, 3.13, 3.14, 3.14, 3.14]}, "guest_Voronoi_volume_A3": 15.4, "largest_move_of_the_host_A": 0.03, "guest_Bader_charge_e": -0.72, "change_in_work_function_eV": 0.01, "segregation_energy_eV": 0.0}, "change_in_work_of_separation_eV_per_guest": {"r²SCAN": 0.16, "PBEsol": 0.16, "RPBE": 0.17}, "at_this_coverage": {"r²SCAN": {"J_m2": 0.03, "percent_of_the_clean_work": 0.7}}, "agreement": "The methods agree on the sign. In r²SCAN, PBEsol and RPBE it raises the work of separation of the boundary. They span 0.01 eV, or 6% of the largest."}, "with_the_guest_left_where_that_cut_finds_it": {"form": "in place of Mo, 0.8 Å beneath the outermost plane of a face, though open to the vacuum", "r²SCAN": {"site_without_the_guest": {"neighbours": "10 Mo at a mean 2.86 Å"}, "guest_to_neighbours_A": {"Mo": [2.54, 2.54, 2.66, 2.67, 2.73, 2.74, 3.07, 3.11, 3.14, 3.14]}, "largest_move_of_the_host_A": 0.07, "guest_Bader_charge_e": -0.67, "change_in_work_function_eV": -0.02, "segregation_energy_eV": 0.05}, "change_in_work_of_separation_eV_per_guest": {"r²SCAN": 0.21, "PBEsol": 0.21, "RPBE": 0.2}, "at_this_coverage": {"r²SCAN": {"J_m2": 0.04, "percent_of_the_clean_work": 0.9}}, "agreement": "The methods agree on the sign. In r²SCAN, PBEsol and RPBE it raises the work of this parting, which isn't the easiest. They span 0.01 eV, or 5% of the largest."}}, "structure": {"about": "The lowest form at the boundary, relaxed in r²SCAN, in Å, from the guest outwards. The boundary is normal to z.", "cell": [[7.877, 4.982, 0.0], [-7.877, 4.982, 0.0], [0.0, 0.0, 26.391]], "atoms": "Re 0.00 0.00 0.00; Mo 0.79 -0.04 2.41; Mo -1.53 1.00 -1.88; Mo -1.49 -1.99 -0.86; Mo -1.19 2.01 1.22; Mo 1.62 1.00 -1.87; Mo 1.65 -2.01 -0.88; Mo 0.06 -1.01 -2.89; Mo 1.96 2.03 1.24; Mo 0.07 2.97 -0.87; Mo 3.11 -0.01 0.04; Mo -3.16 -0.01 0.04; Mo 0.38 -2.93 1.23; Mo -2.35 -0.04 2.43; Mo -0.88 -2.03 3.36; Mo -2.77 -2.96 1.23; Mo -3.09 -1.01 -2.88; Mo 0.06 1.99 -3.86; Mo -3.08 2.97 -0.88; Mo 0.05 -3.98 -1.87; Mo 3.21 -1.01 -2.88; Mo 0.70 2.96 3.34; Mo 2.27 -2.02 3.34; Mo -0.86 0.99 4.34; Mo 3.95 -0.03 2.43; Mo -4.34 2.02 1.23; Mo 2.29 0.99 4.34; Mo -1.52 0.00 -4.86; Mo -2.45 2.96 3.34; Mo -1.52 -2.99 -3.86; Mo 1.63 0.00 -4.86; Mo -4.67 1.00 -1.88; Mo -1.52 3.97 -2.88; Mo -4.65 -2.01 -0.87; Mo 1.63 -2.99 -3.86; Mo 4.77 0.99 -1.88; Mo -3.10 1.99 -3.87; Mo 3.21 1.99 -3.87; Mo 0.71 -1.02 5.35; Mo -4.03 -2.02 3.35; Mo 0.72 -3.99 4.34; Mo -2.44 -1.02 5.35; Mo -4.01 0.99 4.34; Mo -5.50 -0.02 2.42; Mo 0.05 -2.00 -5.87; Mo 6.26 -0.01 0.04; Mo -6.33 0.00 0.04; Mo 0.71 1.98 6.33; Mo 3.86 -1.02 5.35; Mo -0.87 3.96 5.35; Mo -4.67 0.00 -4.86; Mo -1.52 2.98 -5.87; Mo 1.63 2.98 -5.87; Mo 4.78 0.00 -4.86; Mo -3.10 -2.00 -5.87; Mo 0.06 0.99 -6.86; Mo -6.24 -1.01 -2.88; Mo 3.20 -2.00 -5.87; Mo 5.44 0.99 4.34; Mo -0.86 -3.00 6.34; Mo -2.44 1.98 6.33; Mo 2.29 -3.00 6.33; Mo -0.86 -0.01 7.33; Mo 7.11 -0.02 2.42; Mo -3.09 0.99 -6.86; Mo 3.21 0.99 -6.86; Mo 2.29 -0.01 7.33; Mo 3.86 1.98 6.33; Mo -5.59 -1.02 5.35; Mo -1.52 -0.99 -7.85; Mo 1.63 -0.99 -7.84; Mo -1.52 -3.99 -6.86; Mo -4.01 -0.01 7.33; Mo 0.71 -2.01 8.33; Mo 0.06 3.99 -7.84; Mo -0.86 2.97 8.33; Mo -2.44 -2.01 8.34; Mo 5.44 -0.01 7.33; Mo 2.29 2.97 8.33; Mo -4.67 -0.99 -7.84; Mo -1.53 1.98 -8.85; Mo -7.82 0.00 -4.86; Mo 1.62 1.98 -8.85; Mo 4.78 -0.99 -7.85; Mo -6.25 0.99 -6.86; Mo 0.05 -3.00 -8.85; Mo 3.86 -2.01 8.33; Mo 0.71 0.98 9.33; Mo -2.44 0.98 9.33; Mo -3.10 -3.00 -8.85; Mo 0.07 0.01 -9.85; Mo 3.86 0.98 9.33; Mo -0.86 -4.00 9.33; Mo -4.68 1.98 -8.85; Mo -7.17 -0.01 7.33; Mo -3.09 0.01 -9.85; Mo 3.22 0.01 -9.85; Mo -0.86 -1.00 10.31; Mo 2.29 -1.00 10.31; Mo -5.59 0.98 9.33; Mo 1.54 -1.99 -10.77; Mo -1.61 -1.99 -10.77; Mo 0.71 3.98 10.31; Mo -4.01 -1.00 10.31; Mo -0.04 2.99 -10.77; Mo -0.86 1.98 11.32; Mo 3.11 2.99 -10.77; Mo -6.24 0.01 -9.85; Mo 5.44 -1.00 10.31; Mo 2.30 1.97 11.32; Mo 6.37 0.01 -9.85; Mo 0.72 -3.01 11.32; Mo 4.69 -1.99 -10.77; Mo -2.43 -3.01 11.32; Mo -1.19 0.95 -11.96; Mo 1.96 0.95 -11.96; Mo -4.01 1.97 11.32; Mo 0.70 0.00 12.32; Mo -2.45 0.00 12.32; Mo 0.38 -4.03 -11.96; Mo -4.34 0.95 -11.96; Mo 3.85 0.00 12.32; Mo 5.11 0.95 -11.96; Mo -0.77 -1.99 -13.16; Mo 0.81 2.99 -13.16; Mo 2.38 -1.99 -13.16; Mo -5.60 0.00 12.32; Mo -2.34 2.99 -13.16; Mo -3.92 -1.99 -13.16; Mo 7.00 0.00 12.32"}, "run_times": ["relaxations with the learned potential PET-MAD, which propose the guest's sites, 3 runs (128 to 130 atoms): 66 to 102 s each on 16 vCPUs (AMD EPYC).", "r²SCAN relaxation, 11 runs (128 to 130 atoms): 177 to 672 s each on 8 vCPUs (AMD EPYC).", "r²SCAN single point, with a search for lower electronic states, in the DFT code, 5 runs (128 to 130 atoms): 340 to 1,082 s each on 16 vCPUs (AMD EPYC).", "r²SCAN single point, with a search for lower electronic states, in the DFT code, 4 runs (128 to 130 atoms): 40 to 69 s each on one H200.", "PBEsol stresses of the perfect crystal, for its lattice, in the DFT code (1 atoms): 5 s on 16 vCPUs (AMD EPYC).", "PBEsol single point, with a search for lower electronic states, in the DFT code (128 atoms): 28 s on one H100.", "PBEsol single point, with a search for lower electronic states, in the DFT code, 3 runs (128 to 130 atoms): 20 to 23 s each on one H200.", "RPBE stresses of the perfect crystal, for its lattice, in the DFT code (1 atoms): 4 s on 16 vCPUs (AMD EPYC).", "RPBE single point, with a search for lower electronic states, in the DFT code, 2 runs (128 to 130 atoms): 21 to 35 s each on one H200.", "RPBE single point, with a search for lower electronic states, in the DFT code, 2 runs (128 to 130 atoms): 17 to 24 s each on one H100.", "r²SCAN single point, with a search for lower electronic states, in the DFT code, 2 runs (130 atoms): 48 to 53 s each on one H100.", "r²SCAN relaxation, 3 runs (130 atoms): 14 to 18 s each on one H200.", "r²SCAN relaxation, 2 runs (130 atoms): 199 to 285 s each on 16 vCPUs (AMD EPYC).", "PBEsol single point, with a search for lower electronic states, in the DFT code, 3 runs (130 atoms): 413 to 551 s each on 16 vCPUs (AMD EPYC, Intel Xeon).", "RPBE single point, with a search for lower electronic states, in the DFT code, 3 runs (130 atoms): 407 to 436 s each on 16 vCPUs (AMD EPYC)."]}